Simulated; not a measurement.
{"property": "how strain changes a point defect's energies", "host": "α-quartz", "formula": "SiO2", "defect": "Hf on a site of Si paired with P on a site of Si", "symbol": "Hf_Si–P_Si", "method": "Plane-wave PAW DFT, in a supercell of 144 sites with one k-point away from Γ, Gaussian smearing of 0.01 eV and no symmetry, at 0 K and without vibrations, dispersion or spin–orbit coupling. Each charge starts from its own lowest site, structure and spin, which a search of many sites, rebonded shapes and random moves had found in r²SCAN and HSE06, without strain and with an older build. HSE06 relaxed the atoms to 0.005 eV/Å without strain, and to 0.01 at each strain of the series. DD-r²SCAN and r²SCAN each moved the atoms again, without strain. Each method has its own lattice and elastic constants, and its cutoff's middle is 510 eV in HSE06, 570 eV in DD-r²SCAN and 570 eV in r²SCAN. DD-r²SCAN is a dielectric-dependent global hybrid on r²SCAN, whose 41.7% of exact exchange is the inverse of r²SCAN's optical permittivity. G₀W₀ gives only the slope of the host's gap, on r²SCAN's orbitals and lattice and among 4×4×2 k-points, and warned that its gap or screening isn't converged. Each relaxed cell was searched for lower electronic states. A strained one starts from the unstrained structure and magnetic order, so another form may come lower under strain. Dipoles come from the stress less the perfect supercell's, averaged over the defect's own symmetry. Charged formation energies have Kumagai and Oba's correction, with r²SCAN's static permittivity and its slope in the strain. Their dipoles take the band edge's own slope, in place of the program's estimated offset.", "known_error": "Against measurements, and as a share of their mean size, HSE06 missed the volumes of 12 dopants in Si, Ge, GaAs and diamond by 20% on average, the pressure shifts of 16 levels in Si, Ge, GaAs and InP by 19%, and the traceless dipoles of 6 defects in Si and diamond by 26%, with every clear sign right. Most of those levels' shifts are largely the band's own. No other host was checked, and so no oxide or nitride.", "definitions": "Strain and stress are positive in tension. The conventional cell's a lies along x and its b in the plane of x and y, and tensors are listed as xx, yy, zz, yz, xz and xy. The elastic dipole is minus the formation energy's slope in the strain, with the atoms' chemical potentials fixed. The relaxation volume is that energy's slope in the pressure, where 1 Å³ is 6.24 meV/GPa. It's the crystal's change of volume at a fixed number of sites. An atom's listed neighbours are only its nearest, and may leave out bonds that are over about a tenth longer. A charged defect's values depend on where its electrons go, and have the Fermi level tied to the valence band's top unless they name the conduction band. Where a strain splits either edge, dipoles and slopes take its mean, while the series takes the highest valence state and the lowest conduction one. Under biaxial strain the crystal is a film on the named plane with a free face, and under uniaxial stress a bar along the named direction with free sides, both by linear elasticity. Slopes are for the printed orientation under each equivalent plane or direction. The series takes at each sign the one that lowers the energy most, as if the defect could turn. The values hold only for the printed form and its copies under the host's symmetry. Any form on an unlike site or along an unlike bond wasn't strained, though it can lie close in energy and have slopes of the other sign.", "notes": ["In this host relaxation volumes, and the slopes that follow from them, can depend on the supercell's size. In r²SCAN a larger supercell changed 5 of 14 tested states' relaxation volumes in this host by 12 to 26%.", "A charged state's volume from the pressure series' energies is rough in this host. A level that involves a strongly relaxed state can depend on the cell. ", "By the search it can also take the charge -1, at which it wasn't strained."], "host_crystal": {"space_group": "P3_221", "a_b_c_Å": {"HSE06": [4.982, 4.982, 5.467], "DD-r²SCAN": [4.904, 4.904, 5.392], "r²SCAN": [4.919, 4.919, 5.416]}, "volume_per_atom_Å3": {"HSE06": 13.06, "DD-r²SCAN": 12.48, "r²SCAN": 12.61}, "bulk_modulus_GPa": {"HSE06": 32, "DD-r²SCAN": 36, "r²SCAN": 38}, "elastic_constants_in_HSE06_GPa": {"C11": 87, "C12": -3, "C13": 7, "C14": 20, "C24": -20, "C33": 94, "C44": 55, "C56": 20, "C66": 45}, "band_gap_eV": {"HSE06": 7.7, "DD-r²SCAN": 10.63, "r²SCAN": 6.61}, "gap_under_pressure_meV_per_GPa": {"HSE06": 105.0, "DD-r²SCAN": 129.0, "r²SCAN": 93.1, "G₀W₀": 77.2}, "dipole_to_add_per_unit_charge_for_the_conduction_band_in_HSE06_eV": [3.5, 3.5, 3.0, 0.0, 0.0, 0.0]}, "states": [{"charge": 1, "net_spin_μB": 0, "structure_in_HSE06": {"point_group_within_0.1_Å": "1", "in_words": "One P has 4 O at 1.51 to 1.53 Å, and lies 0.20 Å from a site of Si, which in the perfect crystal has 4 neighbours at a mean 1.61 Å. One Hf has 4 O at 1.90 to 2.00 Å, and lies 0.19 Å from a site of Si, which in the perfect crystal has 4 neighbours at a mean 1.61 Å. The host's other largest moves are O by 0.45 Å, O by 0.38 Å, O by 0.37 Å and O by 0.34 Å.", "nearest_atoms_Å": ["P 0.52 -1.28 -0.97", "Hf -0.58 1.24 0.97", "O -0.38 -0.23 -0.36", "O -0.36 -2.35 -1.58", "O 1.42 -0.63 -2.03", "O 1.41 -1.89 0.12", "O -1.24 2.81 0.13", "O 1.13 1.56 1.75", "O -1.82 0.62 2.28", "O 2.17 1.88 4.12", "O -1.42 3.96 -2.19"]}, "Bader_charges_and_volumes_in_HSE06": "P +3.95 e and 2.6 Å³; Hf +2.75 e and 12.4 Å³; the perfect host's O -1.68 e and 18.2 Å³; the perfect host's Si +3.35 e and 2.7 Å³", "elastic_dipole_eV": {"HSE06": [6.0, -1.2, 2.9, 0.8, -0.2, -5.2], "DD-r²SCAN": [6.5, -1.1, 3.3, 0.8, -0.1, -5.4], "r²SCAN": [6.2, -0.8, 3.6, 0.8, -0.1, -4.9]}, "relaxation_volume_Å3": {"HSE06": 12.8, "DD-r²SCAN": 12.6, "r²SCAN": 12.3}, "relaxation_volume_with_the_Fermi_level_at_the_conduction_band_Å3": {"HSE06": 29.6, "DD-r²SCAN": 33.3, "r²SCAN": 27.2}, "slopes_of_the_formation_energy": {"meV_per_%_of_biaxial_strain": {"(0 0 1)": {"HSE06": -44, "DD-r²SCAN": -48, "r²SCAN": -45}}, "meV_per_%_of_strain_under_uniaxial_stress": {"[1 0 0]": {"HSE06": -55, "DD-r²SCAN": -61, "r²SCAN": -57}, "[1 1 0]": {"HSE06": 43, "DD-r²SCAN": 53, "r²SCAN": 49}, "[0 1 0]": {"HSE06": -50, "DD-r²SCAN": -54, "r²SCAN": -50}}}}], "agreement_of_the_methods": "Each of the defect's volumes and slopes has 3 methods. Of the 6 that aren't close to zero, they agree on every sign, and their range is a median 9% of the largest size.", "series_in_HSE06": {"hydrostatic_pressure": {"volume_change_%": [-1.5, 0.0, 1.5], "pressure_GPa": [0.52, 0.0, -0.45], "band_gap_eV": [7.754, 7.702, 7.649], "charge_+1": {"change_in_formation_energy_meV": [41, 0, -34], "the_same_at_the_conduction_band_meV": [92, 0, -88], "mean_distance_from_P_to_its_4_nearest_O_Å": [1.522, 1.522, 1.522], "mean_distance_from_Hf_to_its_4_nearest_O_Å": [1.926, 1.926, 1.927]}}, "biaxial_strain_on_(0 0 1)": {"strain_%": [-2.0, -1.0, 0.0, 1.0, 2.0], "stress_GPa": [-1.82, -0.88, 0.0, 0.78, 1.53], "volume_change_per_unit_strain": 1.85, "band_gap_eV": [7.834, 7.768, 7.702, 7.633, 7.55], "rise_of_the_valence_top_beyond_its_mean_slope_meV": [-1, -1, 0, 4, 21], "charge_+1": {"change_in_formation_energy_meV": [93, 46, 0, -40, -62], "the_same_at_the_conduction_band_meV": [225, 112, 0, -109, -214], "mean_distance_from_P_to_its_4_nearest_O_Å": [1.522, 1.522, 1.522, 1.522, 1.522], "mean_distance_from_Hf_to_its_4_nearest_O_Å": [1.925, 1.926, 1.926, 1.927, 1.927]}}, "uniaxial_stress_along_[1 0 0]_unless_another_is_named": {"strain_%": [-1.0, 0.0, 1.0], "stress_GPa": [-0.8, 0.0, 0.8], "volume_change_per_unit_strain": 0.89, "band_gap_eV": [7.733, 7.702, 7.657], "rise_of_the_valence_top_beyond_its_mean_slope_meV": [0, 0, 13], "charge_+1": {"direction": ["[1 1 0]", null, "[1 0 0]"], "change_in_formation_energy_meV": [-42, 0, -45], "the_same_at_the_conduction_band_meV": [-11, 0, -90], "mean_distance_from_P_to_its_4_nearest_O_Å": [1.522, 1.522, 1.522], "mean_distance_from_Hf_to_its_4_nearest_O_Å": [1.927, 1.926, 1.927]}}}, "run_times": ["HSE06 relaxation and search for lower states of the perfect supercell, in the DFT code (144 atoms): 24 s on one H200.", "HSE06 relaxation and search for lower states, in the DFT code (144 atoms): 30 s on one H100.", "HSE06 relaxations and searches for lower states under strain of the perfect supercell, in the DFT code, 2 runs (144 atoms): 36 to 37 s each on one H100.", "HSE06 relaxations and searches for lower states under strain of the perfect supercell, in the DFT code, 2 runs (144 atoms): 39 to 68 s each on one H200.", "HSE06 relaxations and searches for lower states under strain, in the DFT code (144 atoms): 149 s on one H100.", "DD-r²SCAN relaxation and search for lower states of the perfect supercell, in the DFT code (144 atoms): 47 s on one H200.", "DD-r²SCAN relaxation and search for lower states, in the DFT code (144 atoms): 43 s on one H100.", "r²SCAN relaxation and search for lower states of the perfect supercell, in the DFT code (144 atoms): 97 s on 8 vCPUs (AMD EPYC).", "r²SCAN relaxation and search for lower states, in the DFT code (144 atoms): 202 s on 8 vCPUs (AMD EPYC 9755)."]}